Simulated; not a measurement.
{"series": "Wet etching by OH⁻, with 3 further water molecules: Zn(OH)(H₂O)₂ bound to a metal through O", "what_changes": "the group that leaves", "about": "These values are gathered from the members' own records, and the series may have further members that aren't given here. A pair of members is compared in the methods that have both. The methods disagree on it if two put it in opposite orders, each by more than any stated margin, and it's otherwise too close to tell if one is within that margin. Signs are counted likewise. A percentage is null where the mean size is within the margin. Agreement between methods doesn't show that they're right.", "quantities": [{"quantity": "the free-energy barrier at 25 °C, in kJ/mol, as the largest rise from the separate reactants, their complex or an intermediate", "methods_and_checks": ["Each cluster is a free molecule, whose name gives the bond that breaks after a dash, or as atoms 1 and 2 of its SMILES, and one step's rate isn't a film's etch rate. The functionals' values are def2-TZVPD single points by PySCF 2.15.1, in SMD water unless another continuum is named, on B3LYP-D4's structures, which a learned potential proposed, and with B3LYP-D4's vibrations. Any CCSD(T) is Psi4 1.11's DLPNO, with MP2's correction to the basis limit and ωB97M-V's solvation. The separate reactants are the cluster alone, and the etchant with its waters, each at 1 mol/L but for water, which is pure. Every method's barrier is along the path whose top is the lowest found by ωB97M-V, though it may start from a minimum beside that path, and every method's highest free energy is on that same path, which needn't be the lowest by the other methods. These calculations missed their check against measurements. ωB97M-V's barriers are 13 kJ/mol (17%) off on average for molecules in water, and order 49 of 53 clearly different pairs rightly, but its differences are about as far off as the measured ones are large. Against films' etch rates it's 27 kJ/mol (30%) off for Si, Ge and their compounds, and 44 (54%) too low for metals' oxides. It orders only 24 of 35 clear pairs of films rightly, and wrongly makes nitride faster than silica in dilute HF, and Ge slower than Si in H₂O₂.", "A metal starts with at most four neighbours here, fewer than it has in many solids, and so may react far more easily than its film. Its levels include its uptake of water, which is taken to be fast, so they aren't like for like with a nonmetal's. It can take up only the case's own few waters, which it shares with any second metal, so it may still have too few.", "Water's own path also runs in such a bath, so a barrier above water's doesn't mean that this etchant slows the step."], "members": [{"member": "Zn(OH)(H₂O)₂–OIn(OH)₂(H₂O)", "note": "Hydrolysis. The cluster's form has OH(In) and OH(In)(Zn) in place of the named form's O(In)(Zn) and OH₂(In), since none was found that is clearly lower by ωB97M-V.", "ωB97M-V": 47.8, "PBE0-D3(BJ)": 45.3, "r²SCAN-D4": 50.6, "LC-ωPBE-D3(BJ)": 48.7, "ωB97M-V in C-PCM": 55.1}, {"member": "Zn(OH)(H₂O)₂–OGa(OH)₂(H₂O)", "note": "Hydrolysis. The cluster's form has OH(Ga) and OH(Ga)(Zn) in place of the named form's O(Ga)(Zn) and OH₂(Ga), since none was found that is clearly lower by ωB97M-V.", "ωB97M-V": 27.7, "PBE0-D3(BJ)": 30.9, "r²SCAN-D4": 26.9, "LC-ωPBE-D3(BJ)": 28.4, "ωB97M-V in C-PCM": 24.6}, {"member": "Zn(OH)(H₂O)₂–OZn(OH)(H₂O)₂", "note": "Hydrolysis. The cluster's form has OH(Zn) and OH(Zn)(Zn) in place of the named form's O(Zn)(Zn) and OH₂(Zn), since none was found that is clearly lower by ωB97M-V.", "ωB97M-V": 42.0, "PBE0-D3(BJ)": 46.1, "r²SCAN-D4": 40.9, "LC-ωPBE-D3(BJ)": 45.4, "ωB97M-V in C-PCM": 41.7}, {"member": "Zn(OH)(H₂O)₂–OSn(OH)₃", "note": "Hydrolysis.", "ωB97M-V": 35.4, "PBE0-D3(BJ)": 45.4, "LC-ωPBE-D3(BJ)": 42.2, "ωB97M-V in C-PCM": 49.6}]}, {"quantity": "the path's highest free energy above the separate reactants at 25 °C, in kJ/mol", "methods_and_checks": ["Each cluster is a free molecule, whose name gives the bond that breaks after a dash, or as atoms 1 and 2 of its SMILES, and one step's rate isn't a film's etch rate. The functionals' values are def2-TZVPD single points by PySCF 2.15.1, in SMD water unless another continuum is named, on B3LYP-D4's structures, which a learned potential proposed, and with B3LYP-D4's vibrations. Any CCSD(T) is Psi4 1.11's DLPNO, with MP2's correction to the basis limit and ωB97M-V's solvation. The separate reactants are the cluster alone, and the etchant with its waters, each at 1 mol/L but for water, which is pure. Every method's barrier is along the path whose top is the lowest found by ωB97M-V, though it may start from a minimum beside that path, and every method's highest free energy is on that same path, which needn't be the lowest by the other methods. These calculations missed their check against measurements. ωB97M-V's barriers are 13 kJ/mol (17%) off on average for molecules in water, and order 49 of 53 clearly different pairs rightly, but its differences are about as far off as the measured ones are large. Against films' etch rates it's 27 kJ/mol (30%) off for Si, Ge and their compounds, and 44 (54%) too low for metals' oxides. It orders only 24 of 35 clear pairs of films rightly, and wrongly makes nitride faster than silica in dilute HF, and Ge slower than Si in H₂O₂.", "A metal starts with at most four neighbours here, fewer than it has in many solids, and so may react far more easily than its film. Its levels include its uptake of water, which is taken to be fast, so they aren't like for like with a nonmetal's. It can take up only the case's own few waters, which it shares with any second metal, so it may still have too few.", "Water's own path also runs in such a bath, so a barrier above water's doesn't mean that this etchant slows the step."], "members": [{"member": "Zn(OH)(H₂O)₂–OIn(OH)₂(H₂O)", "ωB97M-V": 8.0, "PBE0-D3(BJ)": 11.1, "r²SCAN-D4": 1.0, "LC-ωPBE-D3(BJ)": 18.9, "ωB97M-V in C-PCM": -10.6}, {"member": "Zn(OH)(H₂O)₂–OGa(OH)₂(H₂O)", "ωB97M-V": -2.7, "PBE0-D3(BJ)": -0.4, "r²SCAN-D4": -9.6, "LC-ωPBE-D3(BJ)": 4.7, "ωB97M-V in C-PCM": -21.8}, {"member": "Zn(OH)(H₂O)₂–OZn(OH)(H₂O)₂", "ωB97M-V": 8.3, "PBE0-D3(BJ)": 7.7, "r²SCAN-D4": -1.1, "LC-ωPBE-D3(BJ)": 17.5, "ωB97M-V in C-PCM": -9.3}, {"member": "Zn(OH)(H₂O)₂–OSn(OH)₃", "ωB97M-V": -91.3, "PBE0-D3(BJ)": -67.9, "r²SCAN-D4": -93.2, "LC-ωPBE-D3(BJ)": -78.1, "ωB97M-V in C-PCM": -96.0}], "agreement": {"margin": 4.0, "all methods": {"on_each_member's_sign": {"agree": 1, "disagree": 3}, "on_each_pair's_order": {"agree": 5, "disagree": 0, "too_close_to_tell": 1}}, "PBE0-D3(BJ) against ωB97M-V": {"on_each_member's_sign": {"agree": 3, "disagree": 0, "too_close_to_tell": 1}, "on_each_pair's_order": {"agree": 5, "disagree": 0, "too_close_to_tell": 1}, "mean_difference": 7.05, "mean_absolute_difference_as_percent_of_the_mean_size": 26.7, "mean_absolute_difference_in_changes_between_members_as_percent_of_their_mean_size": 23.5}, "r²SCAN-D4 against ωB97M-V": {"on_each_member's_sign": {"agree": 1, "disagree": 0, "too_close_to_tell": 3}, "on_each_pair's_order": {"agree": 5, "disagree": 0, "too_close_to_tell": 1}, "mean_difference": -6.3, "mean_absolute_difference_as_percent_of_the_mean_size": 22.8, "mean_absolute_difference_in_changes_between_members_as_percent_of_their_mean_size": 7.3}, "LC-ωPBE-D3(BJ) against ωB97M-V": {"on_each_member's_sign": {"agree": 3, "disagree": 0, "too_close_to_tell": 1}, "on_each_pair's_order": {"agree": 5, "disagree": 0, "too_close_to_tell": 1}, "mean_difference": 10.2, "mean_absolute_difference_as_percent_of_the_mean_size": 36.9, "mean_absolute_difference_in_changes_between_members_as_percent_of_their_mean_size": 6.2}, "ωB97M-V in C-PCM against ωB97M-V": {"on_each_member's_sign": {"agree": 1, "disagree": 2, "too_close_to_tell": 1}, "on_each_pair's_order": {"agree": 5, "disagree": 0, "too_close_to_tell": 1}, "mean_difference": -15.0, "mean_absolute_difference_as_percent_of_the_mean_size": 54.4, "mean_absolute_difference_in_changes_between_members_as_percent_of_their_mean_size": 14.3}}}]}